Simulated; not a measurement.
{"reaction": "GeH4 + Br → GeH3 + HBr", "what": "Abstraction in the gas: Br takes H from Ge.", "about": "One reaction of two uncharged molecules in the gas. The first is a precursor for atomic layer or chemical vapour deposition, a fragment of one or the product of its earlier exchanges, and the other a co-reactant, etchant, by-product or radical that it may meet. Such reactions run where doses overlap, and are only analogues of those on a surface. The reaction was listed by rule, so the same pair may react faster in another way, and its molecules may never have been made. Each is taken as a monomer, though some, such as BH3 and many of Al's, dimerise. Formulas show which atoms are joined, and no multiple bonds.", "method": {"program": "PySCF 2.15.1, in Gaussian basis sets with density fitting. Elements beyond Kr have scalar-relativistic core potentials, and lighter ones no relativity.", "search": "The learned potential OrbMol-v2 searched each molecule's shapes, conformers and spins. It sought the path from random guesses with the bonds half made, and by drawing the free molecules together, and followed each saddle down on both sides. Isomers of one complex are taken to interconvert freely.", "structures": "The lowest few forms of each molecule and the lowest path's saddles were relaxed in ωB97X-D3(BJ), in def2-TZVP with def2-SVP on C and H. So were that path's intermediates, and the reactants' complex and the deepest one where the potential binds them by over 34 kJ/mol, in one whole spin. That functional also gave the harmonic vibrations (by finite differences), the dipoles, the Mayer bond orders and the Hirshfeld charges, whose free atoms are spherical, spin-restricted Hartree–Fock ones.", "energies": "Single points on those structures in def2-TZVPD, with no counterpoise correction. ωB97M-V is the main method, and each molecule has the spin that is lowest in it. Open shells are unrestricted, and so is a singlet saddle, pair's complex or molecule with a partly filled d shell, where ωB97X-D3(BJ) finds that lower. Those states were tested for stability only in that functional, from which the others start. The d⁰ molecules of Cr, Ru and Os were tested too, unless a doubt says otherwise, but are taken as open shells only where all four functionals prefer that by 8 kJ/mol or more, since exact exchange favours it. Other singlet molecules are restricted and untested. r²SCAN has no exact exchange, and usually puts barriers too low. Spin–orbit coupling is left out, but for the levels of free O, OH and halogen atoms, which are from separate first-order PBE0 runs in our DFT code.", "CCSD(T)": "On restricted Hartree–Fock orbitals with a frozen core, in def2-TZVPP, plus MP2's change on going to def2-QZVPP. It isn't extrapolated to a complete basis. Transition metals' outer s and p shells, and the d shells of Ga to Br and In to I, are correlated in these valence bases with no counterpoise correction, which overbinds their saddles and complexes (by up to 26 kJ/mol, or 39%, in a few tests in MP2).", "thermal_terms": "Ideal gases at 1 bar, of rigid rotors with unscaled harmonic vibrations, each in one conformer. The entropy of modes under about 100 cm⁻¹ is damped by Grimme's formula. All the methods share these terms."}, "known_errors": ["Against measurements on small molecules, ωB97M-V missed three of our five marks. Its reaction enthalpies are off by 7 kJ/mol on average (8%) in 27 cases with no transition metal, which passed, and by 20 (24%) in 14 with one, which missed. Its 16 rates of abstraction are off threefold on average, which passed. Its 12 other rates are off twentyfold, and their changes between like cases by 106%, which missed. The worst are its only two of transition metals: Ti(NMe2)4 with NH3 is ten million times too slow, for no known reason, and Fe(CO)4 with H2, which changes spin, 20,000 times too fast. Its 20 activation energies are off by 7 kJ/mol (42%), which missed. In that order CCSD(T), which lacks that Ti case, is off by 6%, 16%, elevenfold, eightfold and 21%. Four more cases have no calculated rate. Nearly all the rates are of silanes and germanes, and none is of Mo, W, Ru, Rh or Ir, nor of an exchange between centres, a silylation, an addition to an oxo or a transfer of O.", "In 47 random cases with a rate, most of them small, a separate search from other random starts gave one over ten times higher in 1 (2%), by 300,000 times, and over ten times lower in 2.", "DFT refines only the potential's lowest saddle for a stage, unless that fails. "], "molecules": {"GeH4": {"spin": "singlet", "reacting_bonds": ["Ge–H 1.53 Å, order 0.96"], "charges_e": ["Ge +0.24"], "dipole_D": 0.0, "symmetry_number": 12}, "Br": {"spin": "doublet", "dipole_D": 0.0, "symmetry_number": 1}, "GeH3": {"spin": "doublet", "dipole_D": 0.02, "symmetry_number": 3}, "HBr": {"spin": "singlet", "reacting_bonds": ["Br–H 1.42 Å, order 0.99"], "charges_e": ["Br -0.10"], "dipole_D": 0.95, "symmetry_number": 1}}, "reaction_enthalpy_at_298_K_kJ_mol": {"ωB97M-V": -3.5, "PW6B95-D3(BJ)": -6.7, "PBE0-D3(BJ)": -12.9, "r²SCAN-D4": -18.4, "CCSD(T)": -5.0, "range": "14.9 kJ/mol, 160% of their mean size", "signs": "agree"}, "of_which_zero_point_kJ_mol": -9.3, "reaction_entropy_at_298_K_J_mol_K": 36.1, "ωB97M-V_reaction_free_energy_at_1_bar_kJ_mol": {"100 °C": -17.0, "200 °C": -20.7, "300 °C": -24.4, "400 °C": -28.1}, "paths": [{"whole_spin": "doublet", "tries": 240, "path": "The lowest found, which DFT didn't confirm whole, so it has no rate. A lower one may exist.", "stages": [{"no_saddle_in_DFT": "The potential has one between the reactants' complex and the products' complex. DFT converged no saddle from it.", "electronic_energy_of_the_potentials_saddle_over_the_free_reactants_kJ_mol": {"ωB97M-V": -12.5, "PW6B95-D3(BJ)": -27.2, "PBE0-D3(BJ)": -37.4, "r²SCAN-D4": -44.1, "range": "31.6 kJ/mol, 104% of their mean size", "signs": "agree"}}]}], "run_times": ["search over shapes, conformers and spins, with the learned potential OrbMol-v2, 3 runs (2 to 5 atoms): 10 to 14 s each on 4 vCPUs (AMD EPYC, Intel Xeon).", "ωB97X-D3(BJ) relaxations and vibrations, and single points in four functionals, in PySCF, 4 runs (1 to 5 atoms): 7 to 32 s each on 4 vCPUs (AMD EPYC).", "search for a reaction's path, with the learned potential OrbMol-v2, 2 runs (6 atoms): 51 to 166 s each on 16 vCPUs (AMD EPYC, Intel Xeon).", "ωB97X-D3(BJ) saddle search and vibrations, and single points in four functionals, in PySCF (6 atoms): 1,092 s on 4 vCPUs (AMD EPYC).", "CCSD(T) in a triple-zeta basis, and MP2 in that and a quadruple-zeta one, in PySCF, 4 runs (1 to 5 atoms): 5 to 65 s each on 4 vCPUs (AMD EPYC)."]}